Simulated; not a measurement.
{"film": "amorphous In–Ga oxide (In:Ga = 1:5)", "defect": "one F in place of an O", "series": "F atoms in place of O in amorphous In–Ga oxide (In:Ga = 1:5), from site to site", "method": "Plane-wave PAW DFT in our DFT code, at the one k-point (¼, ¼, ¼) and at the film's own fixed lattice. r²SCAN found the structures, with the middle of a smooth cutoff at 330 eV in the searches and then at 540 eV. HSE06, DD-PBE0 and HISS are single points at those structures, at 510 eV. DD-PBE0 has 1/ε∞ = 0.298 of exact exchange, by the film's calculated ε∞, and HISS is a double range-separated hybrid. An even number of electrons was relaxed without spin, and then tested for a lower magnetic state in r²SCAN, but not in the hybrids. \"HSE06, relaxed\" is no single point, but has each structure converged again in HSE06. At each charge DFT relaxed starting structures about the site. Where a first round of those gave a form of the wanted sort, with an even number of electrons, a learned potential proposed more. The lowest form of that sort was taken, which needn't be the lowest in the cell. Where hops were searched, it then settled, step by step, into any lower minimum that it reaches with its charge kept, either over less than 0.2 eV or, if that minimum is no hop away, by a way no higher than its lowest hop. The film wasn't annealed about it. At +1 it's the ion F⁻ at the chosen O's site, or within 2.5 Å of it. At −1, r²SCAN searched for a form that traps two further electrons on metals, of which one lies within 4.2 Å of that site or of the ion. Where there is none, or the level (+1/−1) lies over the conduction edge, it's a shallow donor as far as this search shows, and any such trap is at most metastable. Its starts had the ion at or beside its site, so that form and level are for an ion that has had no time to diffuse away. Parting into a neutral vacancy and a distant ion is often lower, and is estimated apart, where both were calculated. That adds the vacancy's formation energy to that of the added ion that is its cell's lowest in r²SCAN, with no interaction or barrier. Charge 0 wasn't searched, since all three traps of one electron that we tested gave it to the band in a larger cell. A hop moves the defect by over 1.5 Å, or changes which anions are bonded to each other. It keeps its charge all the way, and in r²SCAN has a barrier back of at least 0.15 eV. Ways on which the charge leaves for a band weren't aimed at, and don't count. A move of under 2.5 Å counts only if the ion both loses a metal and gains one. Changing places with an O was hardly searched. A hop may only cross the void that it's in, and leaving that can take several times as much, so the lowest doesn't show how mobile it is. Its hops were aimed at places between the film's atoms. Most leave its own site vacant, though an O may move in. Those by way of a second vacancy, which may be far lower, weren't searched. A hop's barrier is r²SCAN's highest saddle over the start, with no zero-point energy or correction for images. Where it has several, those within 0.1 eV of that one were tested too, and some lower ones, as where its prefactor is large. Its rate adds the waiting time over any of them that lengthens the wait by a quarter or more in some method. An untested one may still be the slowest. A rate is along that one way, and counts no time in any minimum but the start. A hop's end may fall further. A single hop may be undone, so these aren't the activation energies of diffusion. Climbing-image nudged elastic bands (NEBs) ran towards the likeliest neighbouring minima. A saddle was sought at each hump, and any that converged was relaxed down both sides, until saddles, or NEBs with no hump, joined the two ends, or a few rounds had run. The lowest hops found are given, with each sort of end in turn. Rates are from harmonic transition-state theory with quantum modes and no thermal expansion, times Skodje and Truhlar's tunnelling factor for a parabolic barrier. A prefactor is one saddle's rate divided by exp(−barrier/kT), so it includes the zero-point energy, which the barrier leaves out. Every method's rate has r²SCAN's prefactor, in which any other mode within 15 cm⁻¹ of zero counts as 15. The modes are the whole cell's, at the lower cutoff. Structures and charges are r²SCAN's. A way that was still unjoined after a few rounds of NEBs was dropped, unless those put it under every joined hop, in which case more were run. In, Ga and Zn count as bonded to O, F or N within 2.65, 2.35 and 2.5 Å, and to Cl within 0.35 more. Two anions are bonded within 2.1 Å, or 2.3 with Cl. A metal's count of O leaves out an added O₂. Its bond to O is broken or made if it passes that length by 0.15 Å on both sides.", "film's_making": "The film is modelled by 8 cubic, periodic and stoichiometric cells of 180 atoms, with no surface and no hydrogen of their own. A learned potential cooled each from a melt, at 10 K/ps from 1,900 to 700 K, at no pressure. r²SCAN relaxed the cells to zero pressure, though a cube keeps a shear stress of about 1 GPa, and aged them: it put a vacancy (neutral, and +2) or a proton at each O, or a hydride beside each metal atom, relaxed, undid that and relaxed again, and kept any form that was over 0.04 eV lower with no O–O or metal–metal bond. A wider search can still find lower ones. A sputtered or ALD film isn't made so, and its structure may differ.", "known_errors": "At 14 sites of seven such defects in two compositions, r²SCAN's search was repeated with about twice the starts and paths. Two, of F and Cl in an O's place, found lower starts and hadn't ended. Of the others' 14 lowest barriers, eight stayed within 0.05 eV, and six fell, by 3 to 23%, so a lower hop is often missed. Converged again in cells four times as large, in r²SCAN at the lower cutoff, 13 barriers moved by 0.06 eV (root mean square; 4% of their mean), and one of them by about 20%. Another, which moves 26 atoms, didn't converge there. At the same structures, 94 r²SCAN barriers, none of them O₂'s, differed in VASP by 0.05 eV (root mean square; 4% of their mean), and the oxide ion's by 9%. Against the RPA at the same structures, 131 barriers of F, Cl, N₂ and the oxide ion differed by 8% in r²SCAN, 4% in HSE06, 5% in DD-PBE0 and 14% in HISS (root mean squares, over their mean of 1.3 eV). These defects' prefactors weren't tested, and nor was the harmonic approximation.", "lab_check": "We know of no measured barrier or rate that is surely this defect's, so these values are unchecked.", "cell": {"atoms": "In12 Ga60 O108", "side_Å": 12.97, "film's_density_g/cm³": 5.5}, "site": "cell 1, site 81 (InGa3), an O that was chosen at random, apart from its cell's others", "charges": [{"charge": "+1", "start": {"it_is": "a fluoride ion", "its_anions": [{"atom": "F", "its_metals_(and_how_many_O_each_has)": "Ga at 1.98 Å (4 O), In at 2.18 Å (5 O)", "Bader_charge_e": -0.8}]}, "search": "18 relaxations at neighbouring places, 10 NEBs and 11 saddles, some of which may be the same", "hops": [{"hop": "F moves to another place", "its_move_Å": 3.9, "its_metals": {"kept": "none", "lost": "InGa", "gained": "InGa"}, "from_its_site_at_the_start_and_the_end_Å": [0.5, 4.0], "an_O_ends_within_1_Å_of_where_it_was": false, "saddles_on_the_way": 1, "film's_change": {"furthest_move": "F by 3.90 Å", "move_over_0.5_Å": "1 F and 3 O", "bonds_broken": "2 In–O", "bonds_made": "2 In–O and 1 Ga–O"}, "saddle": {"its_unstable_mode_moves_most": "F", "its_anions": [{"atom": "F", "its_metals_(and_how_many_O_each_has)": "In at 2.13 Å (5 O), In at 2.19 Å (5 O)", "Bader_charge_e": -0.8}], "atoms_within_3.5_Å_of_the_moving_F_xyz": "F 0.00 0.00 0.00; In 1.81 -0.97 0.57; In 0.03 2.16 0.36; O -1.49 -1.09 -1.52; O 1.37 1.04 1.66; O -2.14 1.35 0.23; O 0.92 -2.46 -0.64; In -1.14 -2.51 0.00; O 0.45 2.28 -1.67; O 0.86 -1.39 2.41; Ga -2.49 0.46 -1.46; Ga -2.27 0.37 1.86; O -2.14 -1.45 1.94; Ga -0.37 -1.15 -3.00; O 3.14 -0.45 -0.98; Ga 0.58 0.22 3.34", "imaginary_wavenumber_cm⁻¹": 89}, "end": {"it_is": "a fluoride ion", "its_anions": [{"atom": "F", "its_metals_(and_how_many_O_each_has)": "Ga at 1.94 Å (4 O), In at 2.26 Å (5 O)", "Bader_charge_e": -0.8}]}, "end_over_the_start_eV": {"r²SCAN": 1.4, "HSE06": 1.46, "DD-PBE0": 1.5, "HISS": 1.6, "HSE06, relaxed": 1.44}, "barrier_eV": {"r²SCAN": 1.96, "HSE06": 1.98, "DD-PBE0": 1.99, "HISS": 1.99, "HSE06, relaxed": 1.97}, "barrier's_range_across_methods": {"eV": 0.03, "percent_of_their_mean": 1}, "zero-point_change_eV": 0.02, "rates": {"100 °C": {"prefactor_THz": 22.0, "log10_of_the_rate_per_second": {"r²SCAN": -13.1, "HSE06": -13.4, "DD-PBE0": -13.5, "HISS": -13.5, "HSE06, relaxed": -13.3}, "range_in_decades": 0.4}, "250 °C": {"prefactor_THz": 27.0, "log10_of_the_rate_per_second": {"r²SCAN": -5.4, "HSE06": -5.6, "DD-PBE0": -5.7, "HISS": -5.7, "HSE06, relaxed": -5.6}, "range_in_decades": 0.3}, "400 °C": {"prefactor_THz": 30.0, "log10_of_the_rate_per_second": {"r²SCAN": -1.2, "HSE06": -1.4, "DD-PBE0": -1.4, "HISS": -1.4, "HSE06, relaxed": -1.3}, "range_in_decades": 0.2}}}], "barriers_of_the_other_hops_that_were_found,_in_r²SCAN_at_the_lower_cutoff_eV": [2.15, 2.23, 2.38, 2.98, 2.99, 3.71]}], "note_on_the_runs": "A run of rough relaxations has up to four, with the time of all and the steps of the longest.", "run_times": ["rough r²SCAN relaxations of a search, in our DFT code, 5 runs (180 atoms): 378 to 1,183 s each on 4 vCPUs (AMD EPYC).", "rough r²SCAN bands, with their saddles and descents, in our DFT code, 10 runs (180 atoms): 392 to 2,640 s each on 4 vCPUs (AMD EPYC, AMD EPYC 9755).", "r²SCAN saddle search and single point, in our DFT code (180 atoms): 436 s on 8 vCPUs (Intel Xeon 6975P-C).", "single points in HSE06, DD-PBE0, HISS, with the search for lower states, in our DFT code, 2 runs (180 atoms): 40 to 43 s each on one H100.", "HSE06 saddle search and single point, in our DFT code (180 atoms): 29 s on one H100.", "r²SCAN relaxation and single point, in our DFT code (180 atoms): 295 s on 8 vCPUs (AMD EPYC 9755).", "HSE06 relaxation and single point, in our DFT code (180 atoms): 28 s on one H100.", "the whole cell's rough r²SCAN force constants, by finite differences, in our DFT code, 2 runs (180 atoms): 14,876 to 16,173 s each on 4 vCPUs (AMD EPYC)."]}